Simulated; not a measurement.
{"title": "Electromigration barriers: the Ni interstitial in Ni2Si", "crystal": {"formula": "Ni2Si", "structure": "δ phase", "space group": "Pnma (62)", "r²SCAN conventional cell's edges in Å, and its angles": [4.932, 3.698, 7.009, 90.0, 90.0, 90.0]}, "method": "Plane-wave PAW DFT in our DFT code, in a periodic cell of 144 sites, at the perfect crystal's lattice at 0 K, with no spin–orbit coupling or zero-point energy. The learned potential PET-MAD proposed the starting structures, and gives none of the values. Structures and vibrations are r²SCAN's, without spin, with 0.25 eV of Gaussian smearing and k-points about 0.26 Å⁻¹ apart. Energies are single points on an interpolated mesh that is three times as fine, extrapolated from 0.15 eV of smearing to none, each with a search for lower electronic and magnetic states at 0.32 Å⁻¹. PBEsol and RPBE take those structures, scaled to their own volumes of the crystal. The smooth cutoff's middle is 480 eV in r²SCAN and 360 eV in the others. Each energy is corrected to zero pressure, by r²SCAN's stress and bulk modulus. The vibrations of form 2, the saddle of hop 3 and the saddle of hop 5 were run separately, in 62 minutes on an H100, and aren't among its listed runs.", "lab_check": "This method missed its lab check. The main method differed from the measured values of 12 energies of vacancies' formation and migration by 12% on average; 5 elements' activation energies of self-diffusion by 3% on average; 5 elements' diffusion coefficients at high temperatures by a factor of 6.9 on average (all too low); 7 tracers' activation energies in compounds by 27% on average (5 too high); and 4 tracers' diffusion coefficients in compounds by a factor of 110 on average (all too low). Those are in Al, Co, Cu, Mo, MoSi2, Ni2Si, Ni3Al, NiAl, TiAl and W, and we found no firm value for Ru, Rh or Ir. Only the compounds' tracers were outside our limits. Compounds were taken as exactly stoichiometric, though a slight excess of one element can move their energies by more than these misses.", "our_tests": "In r²SCAN, in five or six crystals of high symmetry, cells of over twice the size moved 24 single defects' formation energies by 2% on average (0.13 eV at most), and 10 vacancies' barriers by 2% (0.08 eV). One of those cells' 9 searches for an interstitial missed its lowest form, by 0.2 eV. Denser k-points moved such energies by under 1% on average, and prefactors by up to threefold. A second search, on another potential, repeated 20 of 20 defects' barriers, and VASP's single points differed on 13 by under 1% on average (0.04 eV at most). A search can still miss a lower form or route. ", "about": "As this defect travels it carries 1 Ni atom with it. A migration barrier is the highest saddle of the lowest route found on which the defect advances without end, over the lowest form that has the same atoms, which needn't lie on that route. How much it carries depends on its number too, so the activation energy adds its formation energy, with atoms taken from or given to the bulk. That is an effective energy at 300 °C, with the chemical potentials that the bulk's single defects set at the exact composition. Rates are from classical harmonic transition-state theory, with the forms in equilibrium with each other, and are poor for barriers under about 0.15 eV. All methods use r²SCAN's vibrations of all the free atoms, in which any mode under 1.0 THz counts as that, but for a saddle's unstable one. Diffusion is that of a walk on the listed hops. A hop with no prefactor of its own takes that of r²SCAN's limiting one, and a form with no vibrations of its own takes the entropy of r²SCAN's lowest. The walk's count of parallel paths can be threefold off. The temperatures stand for a working chip, an accelerated test and the hottest step in making its wiring, at zero pressure. The current's force isn't calculated here. Lengths are in Å, volumes in Å³, charges in e and moments in μB. Bader charges are rough, and are left out where the program found their basins unstable.", "search": {"about": "The potential tried the extra atom's hops, alone and in exchange with a neighbour. The defect could have at most two further misplaced atoms or empty sites, within about 5 Å. It sought no saddle over 7 eV. r²SCAN screened the likely hops by single points, and refined the lowest routes by climbing-image elastic bands.", "on the potential": {"forms": 4, "elastic bands": 93}, "in r²SCAN": {"single points": 12, "relaxations": 3, "elastic bands": 7}}, "effective formation energy of its lowest form, eV": {"r²SCAN": 3.33, "PBEsol": 3.31, "RPBE": 3.0, "spread": "0.33 eV, or 10% of their mean size"}, "supercell": [[9.8632, 0.0, 7.0088], [9.8632, 0.0, -7.0088], [0.0, 11.0927, -7.0088]], "perfect crystal, in r²SCAN": {"Si": {"mean Bader charge": 0.57, "mean Bader volume": 10.3}, "Ni": {"mean Bader charge": -0.28, "mean Bader volume": 10.85}}, "forms, with energies over each method's lowest": [{"form": 1, "energy, eV": {"r²SCAN": 0.0, "PBEsol": 0.1, "RPBE": 0.02}, "in r²SCAN": {"parts": [{"part": "Ni interstitial", "neighbours": {"Si": "1 at 2.05, 1 at 2.18, 1 at 2.40", "Ni": "1 at 2.09, 1 at 2.22, 1 at 2.39, 1 at 2.58"}, "Bader charge": -0.71, "Bader volume": 11.3}], "dumbbell": "Ni and Ni share Ni's site, 2.10 Å apart along about ⟨010⟩.", "other atoms far off any site, with that distance": [["Ni", 1.07]], "structure": {"elements, in order": "Si48Ni97", "positions": [[4.0328, 1.0213, 0.7718], [10.9154, 2.7564, -0.8293], [10.8321, 1.0974, -4.3209], [13.4882, 2.7752, -2.6619], [8.8354, 0.9203, 0.7758], [15.8221, 2.7566, -0.7586], [6.6132, 0.9403, 2.7535], [18.302, 2.7804, -2.6992], [8.7954, 4.5845, 0.7859], [5.9341, 6.4701, -7.781], [16.2446, 4.6511, -4.2899], [8.3275, 6.4492, -9.7118], [8.8356, 8.3237, -6.2329], [15.907, 10.1683, -7.7644], [6.6131, 8.3035, -4.2554], [8.4533, 10.1684, -2.7034], [13.7196, 0.9025, 0.8168], [10.9121, 2.8153, -7.8646], [11.3055, 0.921, 2.6554], [3.4759, 2.7805, -2.6931], [13.747, 4.6372, -6.1725], [10.9125, 6.4287, -0.8558], [11.3115, 4.611, -4.3353], [13.3392, 6.4634, -2.6931], [13.7472, 4.6067, 0.8362], [10.9154, 6.4877, -7.8383], [11.3115, 4.633, 2.6735], [3.6247, 6.4687, -2.6618], [13.7194, 8.3413, -6.1919], [10.9075, 10.1684, -0.8226], [11.3054, 8.323, -4.3534], [13.3333, 10.1683, -2.6296], [4.033, 8.2227, -6.2369], [10.8971, 10.1684, -7.9148], [0.969, 8.1466, -4.3212], [13.4886, 10.1683, -9.8098], [8.9011, 0.9392, -6.2255], [5.9339, 2.7738, -0.7721], [6.3157, 0.9214, -4.2925], [8.3276, 2.7948, -2.703], [8.7956, 4.6594, -6.2229], [5.9588, 6.4873, -0.7585], [6.3812, 4.593, -4.2899], [8.4388, 6.4635, -2.6993], [8.901, 8.3046, 0.7831], [5.9079, 10.1683, -7.7598], [16.179, 8.3226, -4.2925], [8.3234, 10.1684, -9.6764], [14.6128, 0.8918, -1.3602], [10.0612, 2.8743, -5.6005], [12.1373, 0.9428, -2.2149], [12.5449, 2.6969, -4.8461], [14.3554, 1.0528, -3.8025], [10.5789, 2.8616, -3.0529], [1.5542, 1.0031, 0.3554], [13.1736, 2.758, -0.4139], [9.6748, 0.9463, 5.5265], [5.1726, 2.8575, 1.4953], [17.0937, 0.9259, -1.9807], [7.6467, 2.8165, 2.0303], [9.0384, 0.9303, 3.079], [15.7952, 2.8308, -3.0438], [6.5081, 0.9262, 0.4615], [8.2468, 2.7802, -7.4294], [9.6448, 4.626, -8.4402], [14.9842, 6.5004, -5.5462], [17.057, 4.6347, -2.0045], [17.4438, 6.447, -4.984], [9.0101, 4.6117, 3.0825], [15.6135, 6.4724, -3.0677], [6.5373, 4.6406, 0.4296], [8.2156, 6.4961, -7.4406], [9.6748, 8.2976, -1.4823], [5.117, 10.1683, -5.4616], [7.2306, 8.318, -1.9807], [7.6622, 10.1683, -4.992], [9.0383, 8.3136, -3.9298], [5.9266, 10.1683, -3.0451], [6.5083, 8.3177, -6.5474], [18.1881, 10.1682, -7.4212], [4.6763, 0.9169, -1.4406], [10.0928, 2.755, 1.4003], [2.2452, 0.9294, -2.0739], [12.5372, 2.768, 2.0513], [13.9184, 0.9118, 3.1009], [10.7114, 2.7833, 3.8819], [11.4813, 0.9032, 0.3414], [3.3063, 2.8138, -0.3977], [14.5872, 4.6106, -1.423], [10.0928, 6.489, -5.6083], [12.1231, 4.5936, -2.083], [12.5371, 6.476, -4.9573], [13.9645, 4.6263, -3.9045], [10.7113, 6.4606, -3.1268], [11.5086, 4.6437, -6.6131], [13.1698, 6.4302, -0.3978], [4.7239, 4.6333, -1.423], [10.0613, 6.3695, 1.408], [2.2598, 4.6503, -2.0829], [2.6818, 6.547, -4.8464], [4.1011, 4.6177, -3.9045], [10.5789, 6.3825, -10.062], [11.5089, 4.6002, 0.3958], [13.1735, 6.4859, -7.4227], [4.6764, 8.327, -8.4493], [10.098, 10.1684, -5.6173], [12.1084, 8.3145, -2.074], [12.542, 10.1683, -4.9733], [13.9185, 8.3322, -3.9079], [10.7203, 10.1684, -3.1175], [11.4812, 8.3408, -6.6675], [3.2719, 10.1682, -7.2758], [14.6128, 8.3521, -8.3689], [10.1479, 10.1684, -12.5886], [12.1374, 8.3012, -9.2239], [2.7189, 9.121, -4.7545], [4.4922, 8.1911, -3.8024], [10.5808, 10.1684, -10.1586], [11.4176, 8.2411, 0.3553], [13.1316, 10.1683, -7.4979], [9.6335, 0.9269, -1.5042], [14.9843, 2.7434, 1.4626], [7.1095, 0.9244, -1.9963], [7.5804, 2.7971, -4.9839], [8.7276, 0.9178, -3.8939], [5.7501, 2.7717, -3.0676], [16.4731, 0.9277, 0.4626], [8.2155, 2.7479, -0.4318], [9.6449, 4.6181, -1.4313], [5.1728, 6.3864, -5.5136], [7.1937, 4.6093, -2.0044], [7.6467, 6.4273, -4.9785], [9.0102, 4.6323, -3.9262], [5.9319, 6.4131, -3.0437], [6.5374, 4.6033, -6.5792], [8.2466, 6.4636, -0.4208], [9.6335, 8.3171, -8.513], [14.9833, 10.1683, -5.5882], [7.1096, 8.3197, -9.0053], [17.4247, 10.1684, -5.0101], [8.7277, 8.3263, -10.9028], [5.7317, 10.1684, -10.0808], [16.473, 8.3163, -6.5462], [8.2163, 10.1683, -7.4299], [2.7186, 0.1232, 2.2541]]}}}, {"form": 2, "energy, eV": {"r²SCAN": 0.0, "PBEsol": 0.0, "RPBE": 0.0}, "in r²SCAN": {"parts": [{"part": "Ni interstitial", "neighbours": {"Si": "1 at 2.06, 2 at 2.19", "Ni": "1 at 2.14, 1 at 2.28, 2 at 2.47, 2 at 2.54"}}], "dumbbell": "Ni and Ni share Ni's site, 2.14 Å apart along about ⟨001⟩.", "other atoms far off any site, with that distance": [["Ni", 1.06], ["Ni", 0.69]], "its vibrations' entropy over form 1's, with thermal expansion, in k": 1.0, "its share of these defects at 300 °C": 0.72}}], "hops, with energies likewise": [{"hop": 1, "from form": 2, "to form": 1, "moves": ["Ni goes 1.82 Å", "Ni goes 1.21 Å along about ⟨001⟩, from off the sites to Ni's site", "Ni goes 1.15 Å, from Ni's site to off the sites"], "saddle, eV": {"r²SCAN": 0.29, "PBEsol": 0.33, "RPBE": 0.28}, "r²SCAN Vineyard prefactor from form 1, THz": 6.2}, {"hop": 2, "from form": 1, "to form": 2, "moves": ["Ni goes 1.34 Å, from Ni's site to off the sites", "Ni goes 1.22 Å, from off the sites to Ni's site", "Ni goes 1.01 Å, from Ni's site to off the sites"], "saddle, eV": {"r²SCAN": 0.28, "PBEsol": 0.33, "RPBE": 0.25}, "r²SCAN Vineyard prefactor from form 1, THz": 3.8}, {"hop": 3, "from form": 2, "to form": 2, "moves": ["Ni goes 1.64 Å, from off the sites to Ni's site", "Ni goes 1.63 Å along about ⟨10-1⟩, from Ni's site to off the sites", "Ni goes 1.18 Å, from off the sites to Ni's site", "Ni goes 1.1 Å along about ⟨001⟩, from Ni's site to off the sites"], "saddle, eV": {"r²SCAN": 0.32, "PBEsol": 0.33, "RPBE": 0.29}, "r²SCAN Vineyard prefactor from form 1, THz": 15.0}, {"hop": 4, "from form": 2, "to form": 2, "moves": ["Ni goes 1.97 Å, from off the sites to Ni's site", "Ni goes 1.67 Å, from Ni's site to off the sites", "Ni goes 1.09 Å, from off the sites to Ni's site", "Ni goes 1.04 Å along about ⟨001⟩, from Ni's site to off the sites"], "saddle, eV": {"r²SCAN": 0.31, "PBEsol": 0.38, "RPBE": 0.28}, "r²SCAN Vineyard prefactor from form 1, THz": 7.0}, {"hop": 5, "from form": 2, "to form": 1, "moves": ["Ni goes 1.63 Å", "Ni goes 1.39 Å"], "saddle, eV": {"r²SCAN": 0.39, "PBEsol": 0.41, "RPBE": 0.35}, "r²SCAN Vineyard prefactor from form 1, THz": 11.0, "note": "To within 0.15 Å, its saddle is also that of hop 6, and they share its rate in the diffusion."}, {"hop": 6, "from form": 2, "to form": 1, "moves": ["Ni goes 1.93 Å along about ⟨1-22⟩, from Ni's site to off the sites", "Ni goes 1.7 Å, from off the sites to Ni's site", "Ni goes 0.99 Å, from Ni's site to off the sites", "Ni goes 1.02 Å along about ⟨001⟩, from off the sites to Ni's site"], "saddle, eV": {"r²SCAN": 0.39, "PBEsol": 0.41, "RPBE": 0.35}, "r²SCAN Vineyard prefactor from form 1, THz": 11.0, "note": "To within 0.15 Å, its saddle is also that of hop 5, and they share its rate in the diffusion."}], "directions": {"along a": {"the hops in one period of r²SCAN's route, each in some orientation and sense": [1, 2, 1, 2], "limiting hop": {"r²SCAN": 1, "PBEsol": 3, "RPBE": 1}, "migration barrier, eV": {"r²SCAN": 0.29, "PBEsol": 0.33, "RPBE": 0.28, "spread": "0.05 eV, or 17% of their mean size"}, "activation energy, with its formation, eV": {"r²SCAN": 3.62, "PBEsol": 3.65, "RPBE": 3.28, "spread": "0.37 eV, or 10% of their mean size"}, "r²SCAN migration volume": -0.4, "rates": {"r²SCAN unstable mode, i THz": 2.0, "r²SCAN Vineyard prefactor from form 1, in the fixed cell, THz": 6.2, "prefactor with thermal expansion, as used, THz": 4.7, "prefactor in a method with another limiting hop or lowest form, from r²SCAN's vibrations of those, with thermal expansion, as used, THz": {"PBEsol": 4.6, "RPBE": 1.8}, "log10 of the passages over one such saddle each way, per second, over the number of defects in the lowest form": {"100 °C": {"r²SCAN": 8.7, "PBEsol": 8.2, "RPBE": 8.5, "spread": 0.5}, "300 °C": {"r²SCAN": 10.1, "PBEsol": 9.8, "RPBE": 9.8, "spread": 0.3}, "400 °C": {"r²SCAN": 10.5, "PBEsol": 10.2, "RPBE": 10.1, "spread": 0.4}}}, "log10 of the defect's own diffusion coefficient at 300 °C, in cm²/s": {"r²SCAN": -5.0, "PBEsol": -5.2, "RPBE": -4.7}, "limiting saddle, in r²SCAN": {"moving atoms": [{"element": "Ni", "off the straight line": 0.17, "neighbours": {"Si": "1 at 2.02, 1 at 2.27, 1 at 2.29", "Ni": "2 at 2.15, 1 at 2.39, 1 at 2.40, 1 at 2.55"}, "Bader charge": -0.74, "Bader volume": 11.1}, {"element": "Ni", "off the straight line": 0.05, "neighbours": {"Si": "1 at 2.33, 1 at 2.43, 1 at 2.45, 1 at 2.48, 1 at 2.89", "Ni": "1 at 2.39, 1 at 2.48, 2 at 2.56, 3 at 2.62, 1 at 2.66"}, "Bader charge": -0.09, "Bader volume": 10.6}, {"element": "Ni", "off the straight line": 0.18, "neighbours": {"Si": "1 at 2.13, 1 at 2.23, 1 at 2.53", "Ni": "1 at 2.16, 1 at 2.37, 1 at 2.40, 1 at 2.51, 2 at 2.59"}, "Bader charge": -0.38, "Bader volume": 10.9}], "structure": {"elements, in order": "Si48Ni97", "positions": [[10.7938, 2.801, -0.8407], [11.2914, 0.9212, -4.3209], [13.3772, 2.7503, -2.682], [8.7634, 0.9208, 0.7752], [15.9219, 2.6796, -0.7454], [6.3365, 0.9112, 2.6962], [18.2475, 2.7639, -2.7564], [8.8188, 4.615, 0.7756], [5.9415, 6.4431, -7.8136], [16.2151, 4.6071, -4.3214], [8.4034, 6.4672, -9.7375], [8.8111, 8.3141, -6.2344], [15.9505, 10.209, -7.7541], [6.3463, 8.3256, -4.318], [8.4434, 10.156, -2.7515], [13.1059, 1.0732, 0.9822], [10.9238, 2.7894, -7.831], [11.2537, 0.9397, 2.7132], [3.5738, 2.7861, -2.6714], [13.7948, 4.6393, -6.1908], [10.9039, 6.4607, -0.8131], [11.3058, 4.6059, -4.3073], [13.361, 6.4162, -2.6572], [13.7151, 4.6211, 0.8253], [10.8749, 6.4681, -7.8226], [11.2115, 4.6653, 2.7076], [3.5133, 6.4906, -2.6914], [13.4981, 8.2463, -6.1999], [10.9258, 10.1579, -0.8173], [11.3145, 8.2974, -4.2965], [13.4036, 10.1508, -2.6967], [3.9002, 8.3109, -6.1793], [10.8107, 10.1436, -7.8726], [1.4468, 8.3174, -4.2995], [13.3671, 10.1828, -9.6459], [9.304, 0.9315, -6.2994], [5.9405, 2.7815, -0.8165], [6.4554, 0.9575, -4.3637], [8.4018, 2.7738, -2.7432], [8.8504, 4.664, -6.2233], [5.9881, 6.4897, -0.8218], [6.3688, 4.6375, -4.3343], [8.4277, 6.4778, -2.7308], [8.927, 8.2919, 0.7613], [5.9422, 10.1571, -7.842], [16.2942, 8.2486, -4.2773], [8.3875, 10.1681, -9.7652], [3.9642, 0.9192, 0.8053], [15.0439, 0.5269, 0.7859], [10.1403, 2.8625, -5.5572], [12.066, 0.9285, -2.0462], [12.5637, 2.7588, -4.9315], [14.5628, 0.951, -1.5146], [10.6761, 2.7594, -3.1079], [1.7113, 0.9263, 0.3776], [13.0541, 2.7924, -0.4132], [9.7004, 0.9232, 5.4467], [5.1414, 2.7846, 1.4586], [17.0575, 0.8968, -2.099], [7.5688, 2.7561, 2.0214], [8.9913, 0.9195, 3.0378], [15.6554, 2.7646, -3.0638], [6.5082, 0.918, 0.3934], [8.4342, 2.8614, -7.491], [9.6823, 4.6736, -8.5185], [15.0005, 6.5486, -5.6018], [17.0535, 4.6159, -2.0596], [17.4714, 6.4235, -4.9862], [8.9649, 4.6135, 3.0656], [15.6312, 6.4271, -3.0877], [6.5373, 4.6346, 0.4016], [8.2195, 6.4713, -7.4508], [9.687, 8.292, -1.5035], [5.1444, 10.1458, -5.5544], [7.2017, 8.3217, -2.0914], [7.575, 10.1623, -4.9635], [9.0297, 8.3097, -3.956], [5.7626, 10.1585, -3.0536], [6.5419, 8.3103, -6.6039], [18.2609, 10.1402, -7.4737], [4.718, 0.9223, -1.4659], [10.0258, 2.801, 1.4742], [2.2906, 0.9364, -2.1095], [12.5104, 2.8869, 2.1866], [14.0024, 0.9349, 3.0722], [10.6581, 2.7905, 3.9299], [11.0958, 0.9093, 0.3347], [3.3325, 2.7842, -0.4036], [14.5887, 4.5503, -1.3993], [10.0686, 6.4639, -5.5603], [12.1062, 4.5956, -2.0593], [12.5319, 6.42, -4.9535], [13.9587, 4.6039, -3.9001], [10.7149, 6.458, -3.0919], [11.5215, 4.6342, -6.6134], [13.1731, 6.4558, -0.3936], [4.7291, 4.6389, -1.4444], [10.0812, 6.4514, 1.4474], [2.2714, 4.6182, -2.1023], [2.6818, 6.4713, -4.9231], [4.1346, 4.6559, -3.9075], [10.6865, 6.4986, -10.0915], [11.4466, 4.6217, 0.4157], [13.1346, 6.4415, -7.4504], [4.7234, 8.3022, -8.4416], [10.0172, 10.1439, -5.5192], [12.1359, 8.3012, -2.045], [12.5383, 10.152, -4.8881], [13.8982, 8.2221, -3.8607], [10.7206, 10.156, -3.0874], [11.3289, 8.3276, -6.6124], [3.3302, 10.1575, -7.4199], [14.5909, 8.3681, -8.3576], [10.1386, 10.1013, -12.5569], [12.1166, 8.3376, -9.0389], [2.6997, 10.1671, -4.9279], [4.0879, 8.3353, -3.8796], [10.6797, 10.1679, -10.1223], [11.5047, 8.2988, 0.409], [13.0724, 10.2302, -7.3593], [9.562, 0.9192, -1.5591], [14.9825, 2.8419, 1.4313], [7.1506, 0.92, -2.0875], [7.6542, 2.8644, -4.9898], [8.9687, 0.9257, -4.0157], [5.8148, 2.783, -3.1176], [17.0974, 1.0329, 0.3763], [8.2153, 2.7746, -0.4459], [9.6351, 4.6381, -1.4772], [5.1416, 6.4652, -5.5659], [7.1853, 4.6319, -2.0773], [7.6021, 6.4852, -4.9704], [9.0339, 4.6471, -3.9335], [5.7801, 6.4854, -3.0925], [6.586, 4.6111, -6.6137], [8.2763, 6.4525, -0.4489], [9.609, 8.3032, -8.5015], [14.9938, 9.5893, -5.5001], [7.1665, 8.3132, -9.0724], [17.4762, 10.142, -5.0302], [8.9933, 8.3079, -10.9637], [5.792, 10.1689, -10.1528], [16.5907, 8.267, -6.6392], [8.2131, 10.1628, -7.4539], [4.0804, 0.9101, 3.0941]]}}}, "along b": {"the hops in one period of r²SCAN's route, each in some orientation and sense": [2, 2], "limiting hop": {"r²SCAN": 2, "PBEsol": 2, "RPBE": 2}, "migration barrier, eV": {"r²SCAN": 0.28, "PBEsol": 0.33, "RPBE": 0.25, "spread": "0.09 eV, or 31% of their mean size"}, "activation energy, with its formation, eV": {"r²SCAN": 3.61, "PBEsol": 3.65, "RPBE": 3.24, "spread": "0.41 eV, or 12% of their mean size"}, "r²SCAN migration volume": 0.6, "rates": {"r²SCAN unstable mode, i THz": 2.0, "r²SCAN Vineyard prefactor from form 1, in the fixed cell, THz": 3.8, "prefactor with thermal expansion, as used, THz": 5.3, "prefactor in a method with another limiting hop or lowest form, from r²SCAN's vibrations of those, with thermal expansion, as used, THz": {"PBEsol": 2.0, "RPBE": 2.0}, "log10 of the passages over one such saddle each way, per second, over the number of defects in the lowest form": {"100 °C": {"r²SCAN": 9.0, "PBEsol": 7.8, "RPBE": 9.0, "spread": 1.2}, "300 °C": {"r²SCAN": 10.3, "PBEsol": 9.4, "RPBE": 10.1, "spread": 0.9}, "400 °C": {"r²SCAN": 10.6, "PBEsol": 9.8, "RPBE": 10.5, "spread": 0.8}}}, "log10 of the defect's own diffusion coefficient at 300 °C, in cm²/s": {"r²SCAN": -5.0, "PBEsol": -5.3, "RPBE": -4.7}, "limiting saddle, in r²SCAN": {"moving atoms": [{"element": "Ni", "off the straight line": 0.18, "neighbours": {"Si": "1 at 2.12, 1 at 2.23, 1 at 2.32", "Ni": "1 at 2.14, 1 at 2.29, 1 at 2.33, 1 at 2.37"}, "Bader charge": -0.62, "Bader volume": 11.2}, {"element": "Ni", "off the straight line": 0.12, "neighbours": {"Si": "1 at 2.07, 1 at 2.17, 1 at 2.37", "Ni": "1 at 2.14, 1 at 2.17, 1 at 2.41, 1 at 2.51, 1 at 2.53"}, "Bader charge": -0.71, "Bader volume": 11.3}, {"element": "Ni", "off the straight line": 0.08, "neighbours": {"Si": "1 at 2.23, 1 at 2.25, 1 at 2.27, 1 at 2.69, 1 at 2.78", "Ni": "1 at 2.29, 1 at 2.45, 2 at 2.50, 1 at 2.61, 1 at 2.67"}, "Bader charge": -0.35, "Bader volume": 10.9}], "structure": {"elements, in order": "Si48Ni97", "positions": [[4.0829, 0.9757, 0.668], [10.8964, 2.767, -0.838], [10.875, 1.0349, -4.3616], [13.4718, 2.7737, -2.7283], [8.8447, 0.9209, 0.7819], [15.8305, 2.7415, -0.7634], [6.6643, 0.9324, 2.6958], [18.2928, 2.7855, -2.7016], [8.8051, 4.5976, 0.7884], [5.9475, 6.4622, -7.7856], [16.2691, 4.6841, -4.3122], [8.3832, 6.472, -9.7129], [8.826, 8.3187, -6.2269], [15.9253, 10.1528, -7.7603], [6.5004, 8.2663, -4.2846], [8.4274, 10.1563, -2.7065], [13.5779, 0.9055, 0.9039], [10.9325, 2.7814, -7.8291], [11.3048, 0.9188, 2.682], [3.4723, 2.7824, -2.6989], [13.7785, 4.6242, -6.1747], [10.9059, 6.4225, -0.845], [11.2536, 4.642, -4.3277], [13.3552, 6.4601, -2.6885], [13.7589, 4.5895, 0.8146], [10.9124, 6.4798, -7.825], [11.3083, 4.6352, 2.6861], [3.5485, 6.4771, -2.6722], [13.7318, 8.3398, -6.1927], [10.9227, 10.1554, -0.8063], [11.2758, 8.3123, -4.3303], [13.3388, 10.1559, -2.6646], [3.9737, 8.2562, -6.2161], [10.8581, 10.161, -7.8837], [1.1406, 8.2048, -4.3141], [13.4863, 10.1574, -9.7544], [8.9251, 0.932, -6.2365], [5.9164, 2.7751, -0.7713], [6.3193, 0.9194, -4.2883], [8.3417, 2.7901, -2.7021], [8.793, 4.6488, -6.2281], [5.9631, 6.48, -0.7747], [6.3476, 4.6015, -4.2975], [8.4288, 6.4485, -2.7048], [8.8815, 8.2917, 0.7781], [5.9127, 10.1625, -7.7754], [16.2033, 8.3235, -4.295], [8.36, 10.1615, -9.6929], [14.6017, 0.8519, -1.0709], [10.0623, 2.8441, -5.6134], [12.1544, 0.947, -2.1224], [12.5152, 2.8789, -4.9286], [14.6325, 0.9809, -3.3615], [10.598, 2.824, -3.0832], [1.6598, 0.9407, 0.424], [13.1398, 2.7669, -0.4328], [9.6795, 0.9326, 5.5494], [5.1587, 2.7774, 1.5576], [17.0392, 0.9263, -1.9956], [7.655, 2.8357, 2.0191], [9.0288, 0.925, 3.0908], [15.8683, 2.9248, -3.0409], [6.5242, 0.9229, 0.4202], [8.2538, 2.7787, -7.4374], [9.6706, 4.615, -8.4406], [14.996, 6.4956, -5.5523], [17.0889, 4.6894, -1.9779], [17.4645, 6.4739, -4.9796], [9.0231, 4.6273, 3.0927], [15.631, 6.4824, -3.0677], [6.5252, 4.6261, 0.4199], [8.2279, 6.4913, -7.4348], [9.6802, 8.2976, -1.4784], [5.1266, 10.2001, -5.4475], [7.2347, 8.2621, -1.9808], [7.6539, 10.1242, -4.9977], [9.0125, 8.2992, -3.9238], [5.9791, 10.0582, -3.0382], [6.5073, 8.3194, -6.5675], [18.1858, 10.1571, -7.4294], [4.7089, 0.9178, -1.5057], [10.0844, 2.7743, 1.4205], [2.2513, 0.9233, -2.0508], [12.5256, 2.7795, 2.0606], [13.9157, 0.9146, 3.1145], [10.7061, 2.7759, 3.906], [11.3962, 0.9088, 0.3587], [3.332, 2.8036, -0.4051], [14.5942, 4.6005, -1.4307], [10.077, 6.4784, -5.5909], [12.1209, 4.5909, -2.0956], [12.5368, 6.4768, -4.9436], [14.0037, 4.6496, -3.9056], [10.6956, 6.464, -3.1077], [11.5158, 4.6466, -6.6079], [13.1746, 6.4287, -0.4031], [4.7165, 4.6394, -1.4364], [10.065, 6.3985, 1.4336], [2.2608, 4.6339, -2.0687], [2.6738, 6.5485, -4.8966], [4.0738, 4.6288, -3.9162], [10.64, 6.4188, -10.0697], [11.5003, 4.6089, 0.4017], [13.1775, 6.4832, -7.4139], [4.6955, 8.3071, -8.4462], [10.0825, 10.1529, -5.5823], [12.1188, 8.3093, -2.0785], [12.5261, 10.1459, -4.9377], [13.9431, 8.3189, -3.9147], [10.7007, 10.1661, -3.0939], [11.4696, 8.321, -6.6302], [3.3146, 10.1568, -7.3563], [14.6024, 8.3444, -8.3963], [10.1021, 10.1476, -12.5944], [12.124, 8.3266, -9.169], [2.6605, 9.5336, -4.9379], [4.3061, 8.2375, -3.8669], [10.6274, 10.186, -10.1488], [11.4349, 8.2307, 0.358], [13.0757, 10.1384, -7.4565], [9.6237, 0.9306, -1.5102], [14.9736, 2.7065, 1.4405], [7.1293, 0.9189, -2.0252], [7.5766, 2.8057, -4.9797], [8.7606, 0.9195, -3.9149], [5.7461, 2.7774, -3.0778], [16.552, 0.9214, 0.4942], [8.2089, 2.7542, -0.432], [9.6373, 4.6103, -1.4481], [5.15, 6.4116, -5.5374], [7.1715, 4.6179, -2.0341], [7.6194, 6.426, -4.9746], [8.989, 4.6214, -3.9326], [5.8333, 6.4346, -3.0612], [6.5241, 4.5941, -6.5748], [8.2501, 6.4532, -0.4229], [9.6405, 8.3108, -8.4958], [14.9742, 10.2051, -5.6032], [7.1409, 8.3224, -9.0304], [17.4329, 10.1448, -4.9933], [8.8493, 8.3254, -10.9214], [5.7413, 10.1585, -10.0919], [16.4531, 8.3117, -6.5534], [8.2236, 10.1691, -7.4357], [3.0157, 0.5357, 2.5003]]}}}, "along c": {"the hops in one period of r²SCAN's route, each in some orientation and sense": [4, 4], "limiting hop": {"r²SCAN": 4, "PBEsol": 4, "RPBE": 4}, "migration barrier, eV": {"r²SCAN": 0.31, "PBEsol": 0.38, "RPBE": 0.28, "spread": "0.10 eV, or 31% of their mean size"}, "activation energy, with its formation, eV": {"r²SCAN": 3.64, "PBEsol": 3.7, "RPBE": 3.28, "spread": "0.42 eV, or 12% of their mean size"}, "r²SCAN migration volume": 0.5, "rates": {"r²SCAN unstable mode, i THz": 0.9, "r²SCAN Vineyard prefactor from form 1, in the fixed cell, THz": 7.0, "prefactor with thermal expansion, as used, THz": 9.6, "prefactor in a method with another limiting hop or lowest form, from r²SCAN's vibrations of those, with thermal expansion, as used, THz": {"PBEsol": 3.6, "RPBE": 3.6}, "log10 of the passages over one such saddle each way, per second, over the number of defects in the lowest form": {"100 °C": {"r²SCAN": 8.8, "PBEsol": 7.4, "RPBE": 8.7, "spread": 1.4}, "300 °C": {"r²SCAN": 10.3, "PBEsol": 9.2, "RPBE": 10.1, "spread": 1.1}, "400 °C": {"r²SCAN": 10.7, "PBEsol": 9.7, "RPBE": 10.4, "spread": 1.0}}}, "log10 of the defect's own diffusion coefficient at 300 °C, in cm²/s": {"r²SCAN": -4.7, "PBEsol": -5.0, "RPBE": -4.3}, "limiting saddle, in r²SCAN": {"moving atoms": [{"element": "Ni", "off the straight line": 0.31, "neighbours": {"Si": "1 at 2.07, 1 at 2.23, 1 at 2.42", "Ni": "1 at 2.14, 1 at 2.17, 1 at 2.24, 1 at 2.61, 1 at 2.63"}, "Bader charge": -0.59, "Bader volume": 11.1}, {"element": "Ni", "off the straight line": 0.33, "neighbours": {"Si": "1 at 2.12, 1 at 2.19, 1 at 2.37, 1 at 2.49", "Ni": "1 at 2.14, 1 at 2.26, 1 at 2.33, 1 at 2.53"}, "Bader charge": -0.66, "Bader volume": 11.2}, {"element": "Ni", "off the straight line": 0.46, "neighbours": {"Si": "1 at 2.13, 1 at 2.18, 1 at 2.51, 1 at 2.56", "Ni": "1 at 2.17, 1 at 2.32, 1 at 2.51, 2 at 2.68"}, "Bader charge": -0.48, "Bader volume": 11.1}, {"element": "Ni", "off the straight line": 0.11, "neighbours": {"Ni": "1 at 2.33, 1 at 2.44, 1 at 2.47, 1 at 2.54, 2 at 2.56, 1 at 2.61, 1 at 2.72", "Si": "2 at 2.41, 1 at 2.44, 1 at 2.47, 1 at 2.64"}, "Bader charge": -0.08, "Bader volume": 10.3}], "structure": {"elements, in order": "Si48Ni97", "positions": [[10.7237, 2.7761, -0.7938], [11.2892, 0.9382, -4.3199], [13.3342, 2.8095, -2.6346], [8.8317, 0.8938, 0.787], [16.1215, 2.8617, -0.7985], [6.2341, 0.8201, 2.7577], [18.2991, 2.7364, -2.7194], [8.8325, 4.5988, 0.812], [5.966, 6.4273, -7.8485], [16.2382, 4.5723, -4.3118], [8.4128, 6.4698, -9.7381], [8.8014, 8.3322, -6.2231], [15.8083, 10.2711, -7.751], [6.3945, 8.1915, -4.4617], [8.6166, 10.1728, -2.6395], [13.5675, 0.9797, 0.9338], [10.9336, 2.7857, -7.8022], [11.3408, 0.932, 2.7044], [3.518, 2.7965, -2.6865], [13.7605, 4.6475, -6.2007], [10.8984, 6.4771, -0.8144], [11.2824, 4.6652, -4.309], [13.3991, 6.4642, -2.6971], [13.6688, 4.6213, 0.8387], [10.9007, 6.4809, -7.8224], [11.2401, 4.6312, 2.7154], [3.6073, 6.4683, -2.6971], [13.8269, 8.3741, -6.2506], [10.9789, 10.1591, -0.7995], [11.2947, 8.3172, -4.3381], [13.3613, 10.1536, -2.7392], [3.9432, 8.3006, -6.2088], [10.9471, 10.1513, -7.8544], [1.4159, 8.3049, -4.3289], [12.8745, 10.0448, -9.8957], [8.941, 0.9054, -6.2212], [5.9695, 2.7749, -0.8074], [6.3761, 0.94, -4.3028], [8.4457, 2.7661, -2.7002], [8.9326, 4.6513, -6.2277], [5.9575, 6.4893, -0.7894], [6.3862, 4.6044, -4.3242], [8.4415, 6.4304, -2.7191], [8.7831, 8.3009, 0.7751], [5.9289, 10.1721, -7.8009], [16.2291, 8.3251, -4.3052], [8.3569, 10.1683, -9.7484], [3.9956, 0.9121, 0.6814], [14.5743, 1.4118, -0.9561], [10.1021, 2.7735, -5.5511], [12.1308, 0.9566, -2.0521], [12.4955, 2.922, -5.0306], [14.6767, -0.0919, -2.524], [10.7267, 2.788, -3.0891], [1.6736, 0.9327, 0.4186], [12.8876, 2.8793, -0.3507], [9.709, 0.8929, 5.5464], [5.1288, 2.8053, 1.4485], [17.0613, 0.9139, -2.0327], [7.5679, 2.6654, 2.0969], [9.0836, 0.8935, 3.0748], [15.588, 2.7163, -3.0686], [6.5181, 0.9183, 0.4363], [8.4305, 2.7737, -7.4284], [9.6852, 4.6363, -8.4998], [15.0019, 6.4773, -5.5646], [17.0566, 4.6168, -2.0797], [17.4478, 6.464, -4.9664], [8.9665, 4.5944, 3.0811], [15.6504, 6.4482, -3.1118], [6.5593, 4.6185, 0.4172], [8.2669, 6.4837, -7.4585], [9.7033, 8.3389, -1.4224], [5.169, 10.155, -5.4579], [7.2982, 8.132, -1.8724], [7.689, 10.1912, -5.1081], [8.9966, 8.33, -3.9134], [6.5094, 9.838, -3.1313], [6.5279, 8.2984, -6.6755], [18.0982, 10.1611, -7.4287], [4.7554, 0.9373, -1.4927], [10.047, 2.7649, 1.4997], [2.2984, 0.9298, -2.0396], [12.5313, 2.8133, 2.1292], [13.9628, 0.9356, 3.1201], [10.7177, 2.7686, 3.949], [11.3757, 0.9203, 0.3973], [3.3386, 2.7944, -0.4253], [14.5794, 4.5353, -1.3605], [10.1011, 6.5311, -5.5803], [12.0986, 4.6781, -2.0583], [12.5565, 6.4751, -4.9472], [13.9765, 4.6207, -3.8967], [10.6888, 6.4943, -3.0989], [11.4833, 4.6546, -6.6133], [13.178, 6.4531, -0.4141], [4.7402, 4.6353, -1.4433], [10.0536, 6.4868, 1.4486], [2.2828, 4.6594, -2.0923], [2.6742, 6.4526, -4.9178], [4.1397, 4.6252, -3.9264], [10.6502, 6.4625, -10.1119], [11.3796, 4.6531, 0.4342], [13.2081, 6.4949, -7.429], [4.7345, 8.2865, -8.493], [10.113, 10.1234, -5.5932], [12.144, 8.296, -2.0762], [12.5621, 10.1633, -4.9957], [13.9629, 8.3174, -3.9508], [10.81, 10.1645, -3.1088], [11.559, 8.3303, -6.6153], [3.3933, 10.1399, -7.467], [14.6384, 8.3889, -8.5054], [10.0754, 10.1231, -12.6197], [12.0949, 8.1753, -9.0686], [2.6433, 10.1466, -5.104], [4.1222, 8.3277, -3.9184], [10.6214, 10.1599, -10.1433], [11.5372, 8.2919, 0.4072], [13.2368, 10.24, -7.4964], [9.635, 0.8798, -1.4781], [15.0019, 2.7858, 1.3489], [7.183, 0.9486, -2.0559], [7.634, 2.7873, -4.97], [9.0125, 0.9313, -3.9369], [5.7769, 2.7784, -3.114], [16.5858, 0.9575, 0.4747], [8.2444, 2.7575, -0.3999], [9.6332, 4.6391, -1.476], [5.1573, 6.4295, -5.5907], [7.1884, 4.5895, -2.06], [7.6678, 6.4231, -4.9877], [9.0359, 4.5985, -3.9329], [5.8481, 6.4592, -3.1007], [6.6709, 4.662, -6.5778], [8.2622, 6.4204, -0.3982], [9.6516, 8.3355, -8.4653], [15.0069, 10.268, -5.553], [7.1846, 8.2995, -9.0963], [17.475, 10.1659, -4.9734], [8.9986, 8.3147, -10.9592], [5.7883, 10.1703, -10.0993], [16.3625, 8.3638, -6.5713], [8.2111, 10.1597, -7.4883], [3.7965, 1.0964, 2.8821]]}}}}, "for reference, copper's vacancy, calculated alike": {"migration barrier, eV": {"r²SCAN": 0.81, "PBEsol": 0.82, "RPBE": 0.69}, "activation energy, with its formation, eV": {"r²SCAN": 1.96, "PBEsol": 2.07, "RPBE": 1.68}}, "run_times": ["r²SCAN relaxation of the crystal, and its stresses in each functional, in our DFT code (12 atoms): 153 s on 16 vCPUs (AMD EPYC).", "r²SCAN relaxation in our DFT code, 3 runs (144 to 145 atoms): 8 to 12 s each on one H200.", "r²SCAN single point, with a search for lower electronic states, in our DFT code (144 atoms): 531 s on 16 vCPUs (AMD EPYC).", "PBEsol single point, with a search for lower electronic states, in our DFT code, 9 runs (144 to 145 atoms): 16 to 22 s each on one H200.", "RPBE single point, with a search for lower electronic states, in our DFT code, 8 runs (144 to 145 atoms): 18 to 28 s each on one H200.", "r²SCAN vibrations in our DFT code, 6 runs (144 to 145 atoms): 29 to 1,573 s each on one H200.", "search for forms and paths on a learned potential (145 atoms): 1,901 s on 16 vCPUs (AMD EPYC).", "r²SCAN single points on proposed structures in our DFT code, 2 runs (145 atoms): 325 to 374 s each on 16 vCPUs (AMD EPYC).", "r²SCAN relaxation in our DFT code (145 atoms): 107 s on 16 vCPUs (AMD EPYC).", "r²SCAN climbing-image elastic band in our DFT code, 7 runs (145 atoms): 34 to 59 s each on one H200.", "r²SCAN single point, with a search for lower electronic states, in our DFT code, 8 runs (145 atoms): 27 to 38 s each on one H200.", "r²SCAN vibrations, for some of the atoms, in our DFT code, 6 runs (145 atoms): 10,390 to 17,872 s each on 16 vCPUs (Intel Xeon).", "RPBE single point, with a search for lower electronic states, in our DFT code (145 atoms): 22 s on one H100."]}